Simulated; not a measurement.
{"series": "Wet etching by peracetic acid with HF, as an oxidant, with 3 further water molecules: Si–H, with H or SiH₃ on the centre", "what_changes": "the number of SiH₃ groups on the centre", "about": "These values are gathered from the members' own records, and the series may have further members that aren't given here. A pair of members is compared in the methods that have both. The methods disagree on it if two put it in opposite orders, each by more than any stated margin, and it's otherwise too close to tell if one is within that margin. Signs are counted likewise. A percentage is null where the mean size is within the margin. Agreement between methods doesn't show that they're right.", "quantities": [{"quantity": "the free-energy barrier at 25 °C, in kJ/mol, as the largest rise from the separate reactants, their complex or an intermediate", "methods_and_checks": ["Each cluster is a free molecule, whose name gives the bond that breaks after a dash, or as atoms 1 and 2 of its SMILES, and one step's rate isn't a film's etch rate. The functionals' values are def2-TZVPD single points by PySCF 2.15.1, in SMD water unless another continuum is named, on B3LYP-D4's structures, which a learned potential proposed, and with B3LYP-D4's vibrations. Any CCSD(T) is Psi4 1.11's DLPNO, with MP2's correction to the basis limit and ωB97M-V's solvation. The separate reactants are the cluster alone, and the etchant with its waters, each at 1 mol/L but for water, which is pure. Every method's barrier is along the path whose top is the lowest found by ωB97M-V, though it may start from a minimum beside that path, and every method's highest free energy is on that same path, which needn't be the lowest by the other methods. These calculations missed their check against measurements. ωB97M-V's barriers are 13 kJ/mol (17%) off on average for molecules in water, and order 49 of 53 clearly different pairs rightly, but its differences are about as far off as the measured ones are large. Against films' etch rates it's 27 kJ/mol (30%) off for Si, Ge and their compounds, and 44 (54%) too low for metals' oxides. It orders only 24 of 35 clear pairs of films rightly, and wrongly makes nitride faster than silica in dilute HF, and Ge slower than Si in H₂O₂.", "In our oxidations by peroxides, ωB97M-V is on average 14 kJ/mol (about 12% of the barrier) above CCSD(T) at 100 highest saddles whose O–O is over 1.7 Å, by up to 49, but on average level with it at 292 shorter ones. So a barrier with a long O–O is probably too high, and its choice between two mechanisms with unlike O–O lengths is unreliable.", "The products' complex is the lowest oxidised form that was found, which may lie further steps beyond the last saddle.", "The etchant's parts start together, and the cost of bringing them together from a dilute bath is left out."], "members": [{"member": "SiH₃–H", "note": "Oxidation in one step. Its zero leaves out the coming together of C₂H₄O₃ and HF from a dilute bath, whose free energy is +7 kJ/mol by ωB97M-V at 1 mol/L, from three waters round each.", "ωB97M-V": 139.7, "PBE0-D3(BJ)": 116.0, "r²SCAN-D4": 84.9, "LC-ωPBE-D3(BJ)": 154.0, "CCSD(T)": 136.4, "ωB97M-V in C-PCM": 151.1}, {"member": "SiH₂(SiH₃)–H", "note": "Oxidation in one step. Its zero leaves out the coming together of C₂H₄O₃ and HF from a dilute bath, whose free energy is +7 kJ/mol by ωB97M-V at 1 mol/L, from three waters round each. Its record lists a doubt.", "ωB97M-V": 139.4, "PBE0-D3(BJ)": 124.2, "LC-ωPBE-D3(BJ)": 156.2, "ωB97M-V in C-PCM": 150.3}, {"member": "Si(SiH₃)₃–H", "note": "Oxidation in one step. Its zero leaves out the coming together of C₂H₄O₃ and HF from a dilute bath, whose free energy is +7 kJ/mol by ωB97M-V at 1 mol/L, from three waters round each. Its record lists a doubt.", "ωB97M-V": 140.5, "PBE0-D3(BJ)": 107.1, "r²SCAN-D4": 74.8, "LC-ωPBE-D3(BJ)": 157.0, "ωB97M-V in C-PCM": 147.6}]}, {"quantity": "the path's highest free energy above the separate reactants at 25 °C, in kJ/mol", "methods_and_checks": ["Each cluster is a free molecule, whose name gives the bond that breaks after a dash, or as atoms 1 and 2 of its SMILES, and one step's rate isn't a film's etch rate. The functionals' values are def2-TZVPD single points by PySCF 2.15.1, in SMD water unless another continuum is named, on B3LYP-D4's structures, which a learned potential proposed, and with B3LYP-D4's vibrations. Any CCSD(T) is Psi4 1.11's DLPNO, with MP2's correction to the basis limit and ωB97M-V's solvation. The separate reactants are the cluster alone, and the etchant with its waters, each at 1 mol/L but for water, which is pure. Every method's barrier is along the path whose top is the lowest found by ωB97M-V, though it may start from a minimum beside that path, and every method's highest free energy is on that same path, which needn't be the lowest by the other methods. These calculations missed their check against measurements. ωB97M-V's barriers are 13 kJ/mol (17%) off on average for molecules in water, and order 49 of 53 clearly different pairs rightly, but its differences are about as far off as the measured ones are large. Against films' etch rates it's 27 kJ/mol (30%) off for Si, Ge and their compounds, and 44 (54%) too low for metals' oxides. It orders only 24 of 35 clear pairs of films rightly, and wrongly makes nitride faster than silica in dilute HF, and Ge slower than Si in H₂O₂.", "In our oxidations by peroxides, ωB97M-V is on average 14 kJ/mol (about 12% of the barrier) above CCSD(T) at 100 highest saddles whose O–O is over 1.7 Å, by up to 49, but on average level with it at 292 shorter ones. So a barrier with a long O–O is probably too high, and its choice between two mechanisms with unlike O–O lengths is unreliable.", "The products' complex is the lowest oxidised form that was found, which may lie further steps beyond the last saddle.", "The etchant's parts start together, and the cost of bringing them together from a dilute bath is left out."], "members": [{"member": "SiH₃–H", "ωB97M-V": 139.7, "PBE0-D3(BJ)": 116.0, "r²SCAN-D4": 84.9, "LC-ωPBE-D3(BJ)": 154.0, "CCSD(T)": 136.4, "ωB97M-V in C-PCM": 151.1}, {"member": "SiH₂(SiH₃)–H", "ωB97M-V": 139.4, "PBE0-D3(BJ)": 124.2, "LC-ωPBE-D3(BJ)": 156.2, "ωB97M-V in C-PCM": 150.3}, {"member": "Si(SiH₃)₃–H", "ωB97M-V": 140.5, "PBE0-D3(BJ)": 107.1, "r²SCAN-D4": 74.8, "LC-ωPBE-D3(BJ)": 157.0, "ωB97M-V in C-PCM": 147.6}]}]}